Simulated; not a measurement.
{"film": "amorphous In₂O₃ (in cells of 150 atoms)", "defect": "one H in an oxygen vacancy", "series": "Single H atoms in oxygen vacancies in amorphous In₂O₃ (in cells of 150 atoms), from site to site", "method": "Plane-wave PAW DFT in our DFT code, at the one k-point (¼, ¼, ¼) and at the film's own fixed lattice. r²SCAN found the structures, with the middle of a smooth cutoff at 330 eV in the searches and then at 540 eV. HSE06, DD-PBE0 and HISS are single points at those structures, at 510 eV. DD-PBE0 has 1/ε∞ = 0.238 of exact exchange, by the film's calculated ε∞, and HISS is a double range-separated hybrid. An even number of electrons was relaxed without spin, and then tested for a lower magnetic state in r²SCAN, but in the hybrids only at saddles with a narrow gap. \"HSE06, relaxed\" is no single point, but has each structure converged again in HSE06. At each charge DFT relaxed starting structures about the site, and for a full shell that stayed there a learned potential proposed more. The lowest form at the site was taken, which needn't be the lowest in the cell. Where hops were searched, it then settled, step by step, into any lower minimum that it reaches with its electrons kept, either over less than 0.2 eV or, if that minimum is no hop away, by a way no higher than its lowest hop. Values are for the settled form unless they say otherwise. Only forms with the H on metal were searched, and a hydroxyl beside trapped electrons may lie lower, as one did by 1.1 eV in r²SCAN in a cell of amorphous SnO₂. Further electrons count as the defect's if a metal within 4.2 Å of the H has a good share of them, so their trap may be a new bond beside it. Some starts at −1 moved metals, an O or the H by 1 to 3 Å to make room for one, and how fast such a form arises is unknown. The learned potential followed up only the first round of those starts, and only where that gave a new or lower form. A hop moves an O or H by over 1.5 Å to another site, or changes what an H is bonded to. It keeps any trapped electrons at every minimum and saddle on its way, and in r²SCAN has a barrier back of at least 0.15 eV. Its barrier is r²SCAN's highest saddle over the start, with no zero-point energy or correction for images. Where it has several, those within 0.1 eV of that one were tested too, and some lower ones, as where its prefactor is large. Its rate adds the waiting time over any of them that lengthens the wait by a quarter or more in some method. An untested one may still be the slowest. A rate is along that one way, and counts no time in any minimum but the start. A hop's end may fall further. A single hop may be undone, so these aren't the activation energies of diffusion. Climbing-image nudged elastic bands (NEBs) ran towards the likeliest neighbouring minima. A saddle was sought at each hump, and any that converged was relaxed down both sides, until saddles, or NEBs with no hump, joined the two ends, or a few rounds had run. The lowest hops found are given, with each sort of end in turn. Rates are from harmonic transition-state theory with quantum modes and no thermal expansion, times Skodje and Truhlar's tunnelling factor for a parabolic barrier. A prefactor is one saddle's rate divided by exp(−barrier/kT), so it includes the zero-point energy, which the barrier leaves out. Every method's rate has r²SCAN's prefactor, in which any other mode within 15 cm⁻¹ of zero counts as 15. The modes are the whole cell's, at the lower cutoff. Structures and charges are r²SCAN's. A metal counts as bonded to O and to H within 2.65 and 2.45 Å for In. A bond to O is broken or made if it passes that by 0.15 Å on both sides. Coordinates are in Å from the O, the vacant site, the H or the middle of two H.", "film's_making": "The film is modelled by 6 cubic and periodic cells of 150 atoms, with no surface and no hydrogen of their own. They're fully oxidised (In at +3), so no cation dopes them, and they have no carriers. A learned potential cooled each from a melt, at 30 K/ps from 1,900 to 700 K, at no pressure. 6 more of this film's cells were dropped for beginning to crystallise. r²SCAN relaxed the cells to zero pressure, though a cube keeps a shear stress, mostly of 1 to 2 GPa, and aged them: it put a vacancy (neutral, and +2) or a proton at each O, or a hydride beside each metal atom, relaxed, undid that and relaxed again, and kept forms that were over 0.04 eV lower with no O–O or metal–metal bond. A wider search can still find lower ones. A sputtered or ALD film isn't made so, and its structure may differ.", "known_errors": "A random sample of defects was repeated, across some tens of amorphous oxides of In or Sn with various other cations. At the same structures, 55 r²SCAN barriers differed in VASP by 0.04 eV (root mean square; 5% of their mean). Against the RPA at the same structures, 227 barriers differed by 14% of their mean in r²SCAN, 8% in HSE06, 7% in DD-PBE0 and 18% in HISS (root mean squares). On average r²SCAN's were 7% lower, and HISS's 7% higher. The following tests are of the same methods in amorphous In–Ga–Zn oxides, and not in this film. At 34 sites r²SCAN's search was repeated with twice the effort and another seed. Of their 50 lowest barriers, 37 stayed within 0.05 eV. The rest moved by a median of 24%, and three several-fold, mostly as the defect began in another form. At the full cutoff and with opposite finite differences, 12 hops' r²SCAN prefactors moved by 0.08 of a decade (root mean square; 20%), but the harmonic approximation itself wasn't tested. Converged again in cells eight times as large, in r²SCAN at the lower cutoff, 61 barriers moved by 0.10 eV (root mean square; 12% of their mean), and most where the defect rearranges the film widely. Nine more had saddles whose filled level lay over r²SCAN's conduction edge or within 0.3 eV of it, and at least four of those ionised. Even with their electrons kept at the defect, the nine fell by 25% on average (17% in HSE06 at those structures), and two by over 75%.", "lab_check": "Nothing that this method gives for defects in this film has been checked against measurements. Against six measured amorphous oxides with Sn or Mg, HSE06's gaps were on average 31% too narrow, and HISS's and DD-PBE0's 12 and 15% off (root mean squares). What follows is of the same method in oxides of In, Ga and Zn alone. We found no measured barrier or rate that is known to be this defect's, so these values are unchecked. Models of films' anneals and transistors' drift that were built on like calculations have missed their tests against measurements.", "cell": {"atoms": "In60 O90", "side_Å": 12.58, "film's_density_g/cm³": 7.01}, "site": "cell 4, site 148 (In4), an O that was chosen at random, apart from its cell's others", "charges": [{"charge": "+1", "start": {"vacant_O_site_in_the_perfect_film": {"its_metals_(and_how_many_O_each_has)": "In at 2.06 Å (6 O), In at 2.13 Å (6 O), In at 2.17 Å (6 O), In at 2.18 Å (6 O)", "Bader_charge_e": -1.28, "electron's_potential_energy_over_the_mean_at_O_eV": 0.17}, "hydrogen_is": "H on metal", "hydrogen": [{"nearest_O_Å": 2.539, "its_metals": "In at 1.94 Å (5 O), In at 2.03 Å (5 O), In at 2.40 Å (5 O)", "Bader_charge_e": -0.5}]}, "search": "36 relaxations at neighbouring places, 9 NEBs and 11 saddles", "ionising": "It can give electrons to the conduction band, as it becomes a hydroxyl. In r²SCAN the lowest such way found has its top 1.22 eV over the start. That is only an upper bound, and has no rate, since the band lies well over its true edge at this k-point. That way is lower than any hop that was found at this charge, so in r²SCAN it would probably ionise first.", "hops": [{"hop": "H moves among the metals", "saddles_on_the_way": 1, "H_moves_Å": [3.09], "film's_change": {"furthest_move": "O by 0.73 Å", "move_over_0.5_Å": "1 O", "bonds_broken": "1 In–O"}, "saddle": {"its_unstable_mode_moves_most": "H", "hydrogen": [{"nearest_O_Å": 2.408, "its_metals": "In at 2.11 Å (5 O), In at 2.16 Å (5 O)", "Bader_charge_e": -0.45}], "atoms_within_3.5_Å_of_the_moving_H_xyz": "H 0.00 0.00 0.00; In 0.31 -1.98 0.66; In -2.10 0.49 0.05; O 0.11 -1.87 -1.51; O -1.13 1.88 1.29; In 1.48 -0.41 -2.04; O -1.84 -1.38 1.12; O 2.48 0.64 -0.56; O -2.58 -0.88 -1.56; O 0.94 1.66 -2.66; In 1.75 2.64 -0.83; O 0.23 -1.93 2.80; O 2.48 -2.30 0.40", "imaginary_wavenumber_cm⁻¹": 355}, "end": {"hydrogen_is": "H on metal", "hydrogen": [{"nearest_O_Å": 2.568, "its_metals": "In at 1.79 Å (5 O)", "Bader_charge_e": -0.4}]}, "end_over_the_start_eV": {"r²SCAN": 0.91, "HSE06": 0.95, "DD-PBE0": 0.94, "HISS": 1.02, "HSE06, relaxed": 0.94}, "barrier_eV": {"r²SCAN": 1.23, "HSE06": 1.3, "DD-PBE0": 1.29, "HISS": 1.43, "HSE06, relaxed": 1.3}, "barrier's_range_across_methods": {"eV": 0.21, "percent_of_their_mean": 16}, "zero-point_change_eV": -0.07, "rates": {"100 °C": {"prefactor_THz": 120.0, "log10_of_the_rate_per_second": {"r²SCAN": -2.5, "HSE06": -3.5, "DD-PBE0": -3.4, "HISS": -5.3, "HSE06, relaxed": -3.5}, "range_in_decades": 2.8, "H's_rate_over_D's": 1.8}, "250 °C": {"prefactor_THz": 86.0, "log10_of_the_rate_per_second": {"r²SCAN": 2.1, "HSE06": 1.4, "DD-PBE0": 1.5, "HISS": 0.1, "HSE06, relaxed": 1.4}, "range_in_decades": 2.0, "H's_rate_over_D's": 1.5}, "400 °C": {"prefactor_THz": 73.0, "log10_of_the_rate_per_second": {"r²SCAN": 4.7, "HSE06": 4.1, "DD-PBE0": 4.2, "HISS": 3.1, "HSE06, relaxed": 4.1}, "range_in_decades": 1.5, "H's_rate_over_D's": 1.4}}}]}], "note_on_the_runs": "A run of rough relaxations has up to four, with the time of all and the steps of the longest.", "run_times": ["rough r²SCAN relaxations of a search, in our DFT code, 9 runs (150 atoms): 420 to 1,337 s each on 4 vCPUs (AMD EPYC, Intel Xeon).", "rough r²SCAN bands, with their saddles and descents, in our DFT code, 9 runs (150 atoms): 549 to 5,604 s each on 4 vCPUs (AMD EPYC, Intel Xeon).", "r²SCAN saddle search and single point, in our DFT code, 2 runs (150 atoms): 265 to 315 s each on 8 vCPUs (AMD EPYC, Intel Xeon).", "single points in HSE06, DD-PBE0, HISS, with the search for lower states, in our DFT code, 2 runs (150 atoms): 746 to 940 s each on 16 vCPUs (AMD EPYC, Intel Xeon).", "HSE06 saddle search and single point, in our DFT code (150 atoms): 705 s on 16 vCPUs (Intel Xeon).", "r²SCAN relaxation and single point, in our DFT code (150 atoms): 258 s on 8 vCPUs (Intel Xeon).", "HSE06 relaxation and single point, in our DFT code (150 atoms): 343 s on 16 vCPUs (AMD EPYC).", "the whole cell's rough r²SCAN force constants, by finite differences, in our DFT code, 2 runs (150 atoms): 168 to 173 s each on one H100."]}